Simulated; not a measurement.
{"subject": "Diffusion of C along the Σ5 (310)[001] symmetric tilt boundary of Au (fcc)", "series": ["Solutes and the host's own atoms diffusing along the Σ5 (310)[001] symmetric tilt boundary of Au (fcc), in which the moving element changes", "Diffusion of C along grain boundaries of Au (fcc), in which the boundary changes", "Diffusion of C along the Σ5 (310)[001] symmetric tilt boundary of metals, in which the host changes"], "method": "Plane-wave PAW r²SCAN, at a cutoff of 420 eV, with no spin–orbit coupling, zero-point energy, tunnelling or entropy. The periodic cell has 74 sites and one defect, 7.7 Å from its images. Its size is fixed, as are the atoms at its second boundary, 12.4 Å away. The perfect crystal's cell has 108 sites, and meshes that are about as dense. A learned potential proposed the defect's forms and the hops between them, some of several atoms at once, within about 4.5 Å of the boundary. An optimiser of ours then relaxed on r²SCAN's forces the forms that might be lowest, and the forms and saddles of the lowest routes, aiming at 0.03 eV/Å, on 6 k-points and with a Gaussian smearing of 0.25 eV. Those runs had no spin. Hops in which atoms pass from site to site in a ring round the cell were left out. Each relaxed hop was traced from end to end, in steps that move no atom by more than about 1 Å, so a short one may have no points but its ends and its top. No frequencies were calculated. Each energy is a single point on 43 k-points, with a search for lower electronic states, extrapolated from a smearing of 0.15 eV. There the program solves a few k-points and interpolates to the rest, and the search's trials take a coarser mesh. The other methods are such single points on r²SCAN's deciding structures, on 43 k-points, scaled to their own volume of Au: PBEsol (390 eV, lengths × 0.9893) and RPBE (390 eV, lengths × 1.0183). Lengths, charges and moments are r²SCAN's. A route is a chain of hops that carries C on without end, at least partly along the named direction, and its migration barrier is its highest point over that defect's lowest form. Each activation energy counts from the lowest state in its own cell, so where the boundary binds the mover it can have a higher one than the crystal and still carry more. An activation energy adds the cost of forming that defect from the lowest state of C in the same cell, with the host's atoms taken from or given to the perfect crystal. C was made to travel only as an interstitial.", "known_errors": "In random cases without a gap, a second search, twice as hard and on another potential, changed the easiest direction's value by 0.03 eV on average (2% of the mean value), and by over 0.1 eV in 4 of 32, and the other direction's by 0.02 eV on average (1% of the mean value), and by over 0.1 eV in 3 of 32. In tests, mostly of metals' grain boundaries, a new search in a cell of about twice the area changed the easiest direction's value by 0.15 eV on average (8% of the mean value), and by over 0.1 eV in 7 of 12, and the other direction's by 0.13 eV on average (6% of the mean value), and by over 0.1 eV in 3 of 11. One ordered boundary or interface at 0 K isn't a real one, which is more disordered and has many routes.", "lab_check": "This sort missed its lab check, of activation energies in metals. Differences between guests in one metal were off by 0.41 eV, or 148% of their measured size. Differences between metals' self-diffusion were off by 0.50 eV, or 54% of their measured size. Most guests' measurements are of the triple product, which includes segregation, and were compared with the route's top over the guest in the perfect crystal. The median of three of our higher-energy boundaries stood for a polycrystal. Each was taken in its easiest direction, though a real polycrystal needs the harder ones too.", "clean_boundary": {"method": "r²SCAN", "crystal": "fcc", "sigma": 5, "disorientation_deg": 36.87, "energy_J_m2": 0.393, "excess_volume_A": 0.33, "work_of_separation_J_m2": 1.78, "roomiest_hole_radius_A": 2.22, "roomiest_hole_radius_in_the_bulk_A": 2.06, "repeat_in_coincidence_cells": 2, "found_by": "A search of 6,749 trials on interatomic potentials, ranked by the learned PET-MAD, varied the grains' slide, the boundary's number of atoms and its repeat, at the crystal's composition. r²SCAN relaxed the lowest candidates, and this is the lowest of those that ended soundly, or the simplest that ties with it. Another form lies within 3% of its energy."}, "in_the_perfect_crystal": [{"defect": "C on a site", "searched": {"PET-MAD": {"starts": 5, "forms": 2}, "r²SCAN": {"forms": 2}}, "forms": [{"form": "A", "C": {"neighbours_A": {"Au": [2.07, 2.12, 2.12, 2.13, 2.13]}, "next_atom_beyond_those_A": 3.44, "Voronoi_volume_A3": 12.8, "from_the_nearest_Au_site_A": 1.85, "Bader_charge_e": -0.42}, "over_the_lowest_form_eV": {"r²SCAN": 0.0}}], "lowest_form_over_the_lowest_state_of_C_here_eV": {"r²SCAN": 0.23, "PBEsol": 0.26, "RPBE": 0.13}}, {"defect": "C as an interstitial", "searched": {"PET-MAD": {"starts": 23, "forms": 2, "paths": 8}, "r²SCAN": {"forms": 2, "paths": 1}}, "forms": [{"form": "A", "C": {"neighbours_A": {"Au": [2.03, 2.03, 2.03, 2.03]}, "next_atom_beyond_those_A": 3.43, "Voronoi_volume_A3": 12.5, "Bader_charge_e": -0.35}, "over_the_lowest_form_eV": {"r²SCAN": 0.0}}, {"form": "B", "C": {"neighbours_A": {"Au": [2.18, 2.18, 2.18, 2.18, 2.18, 2.18]}, "next_atom_beyond_those_A": 3.6, "Voronoi_volume_A3": 10.4, "Bader_charge_e": -0.49}, "over_the_lowest_form_eV": {"r²SCAN": 0.18}}], "lowest_form_over_the_lowest_state_of_C_here_eV": {"r²SCAN": 0.0, "PBEsol": 0.0, "RPBE": 0.0}, "main_hops": [{"hop": 1, "between_forms": ["A", "B"], "atoms_that_move_A": [["C", 1.78]], "C_at_the_top": {"neighbours_A": {"Au": [2.02, 2.03, 2.03]}, "next_atom_beyond_those_A": 2.61, "Voronoi_volume_A3": 11.8, "Bader_charge_e": -0.41}, "top_over_its_two_ends_eV": {"r²SCAN": [0.52, 0.35]}, "top_over_the_lowest_form_eV": {"r²SCAN": 0.52}}], "lowest_route_in_any_direction": {"hops_in_a_repeat": 2, "repeat_A": 2.91, "highest_hop": 1, "migration_barrier_eV": {"r²SCAN": 0.52, "PBEsol": 0.52, "RPBE": 0.49}}}], "at_the_boundary": [{"defect": "C on a site", "searched": {"PET-MAD": {"starts": 42, "forms": 23}, "r²SCAN": {"forms": 3}}, "forms": [{"form": "A", "C": {"height_A": 1.54, "neighbours_A": {"Au": [2.05, 2.05, 2.06, 2.08]}, "next_atom_beyond_those_A": 3.16, "Voronoi_volume_A3": 12.9, "from_the_nearest_Au_site_A": 1.17, "Bader_charge_e": -0.36}, "host_atoms_well_off_their_sites": 1, "over_the_lowest_form_eV": {"r²SCAN": 0.0}}], "lowest_form_over_the_lowest_state_of_C_here_eV": {"r²SCAN": 0.19, "PBEsol": 0.17, "RPBE": 0.17}}, {"defect": "C as an interstitial", "searched": {"PET-MAD": {"starts": 171, "forms": 158, "paths": 884}, "r²SCAN": {"forms": 42, "paths": 29, "further_tops_looked_at": 89}}, "forms": [{"form": "A", "C": {"height_A": 0.33, "neighbours_A": {"Au": [2.03, 2.05, 2.06, 2.06]}, "next_atom_beyond_those_A": 3.21, "Voronoi_volume_A3": 13.4, "Bader_charge_e": -0.34}, "host_atoms_well_off_their_sites": 2, "over_the_lowest_form_eV": {"r²SCAN": 0.0}}, {"form": "B", "C": {"height_A": 0.33, "neighbours_A": {"Au": [2.03, 2.05, 2.06, 2.06]}, "next_atom_beyond_those_A": 3.2, "Voronoi_volume_A3": 13.4, "Bader_charge_e": -0.34}, "host_atoms_well_off_their_sites": 1, "over_the_lowest_form_eV": {"r²SCAN": 0.0}}, {"form": "C", "C": {"height_A": 0.33, "neighbours_A": {"Au": [2.03, 2.05, 2.06, 2.06]}, "next_atom_beyond_those_A": 3.19, "Voronoi_volume_A3": 13.3, "Bader_charge_e": -0.34}, "host_atoms_well_off_their_sites": 2, "over_the_lowest_form_eV": {"r²SCAN": 0.01}}, {"form": "D", "C": {"height_A": 0.76, "neighbours_A": {"Au": [2.11, 2.13, 2.13, 2.14, 2.17]}, "next_atom_beyond_those_A": 3.32, "Voronoi_volume_A3": 12.2, "Bader_charge_e": -0.42}, "over_the_lowest_form_eV": {"r²SCAN": 0.24}}, {"form": "E", "C": {"height_A": 0.76, "neighbours_A": {"Au": [2.11, 2.13, 2.13, 2.15, 2.17]}, "next_atom_beyond_those_A": 3.3, "Voronoi_volume_A3": 12.2, "Bader_charge_e": -0.42}, "over_the_lowest_form_eV": {"r²SCAN": 0.25}}, {"form": "F", "C": {"height_A": 2.45, "neighbours_A": {"Au": [2.03, 2.04, 2.06, 2.07]}, "next_atom_beyond_those_A": 3.18, "Voronoi_volume_A3": 12.7, "Bader_charge_e": -0.36}, "host_atoms_well_off_their_sites": 2, "over_the_lowest_form_eV": {"r²SCAN": 0.29}}, {"form": "G", "C": {"height_A": 2.45, "neighbours_A": {"Au": [2.03, 2.04, 2.06, 2.06]}, "next_atom_beyond_those_A": 3.19, "Voronoi_volume_A3": 12.7, "Bader_charge_e": -0.36}, "host_atoms_well_off_their_sites": 2, "over_the_lowest_form_eV": {"r²SCAN": 0.31}}, {"form": "H", "C": {"height_A": 0.78, "neighbours_A": {"Au": [2.05, 2.11, 2.13, 2.13, 2.36]}, "next_atom_beyond_those_A": 3.25, "Voronoi_volume_A3": 12.3, "Bader_charge_e": -0.42}, "over_the_lowest_form_eV": {"r²SCAN": 0.36}}, {"form": "I", "C": {"height_A": 0.83, "neighbours_A": {"Au": [2.13, 2.18, 2.2, 2.2, 2.22]}, "next_atom_beyond_those_A": 2.9, "Voronoi_volume_A3": 12.2, "Bader_charge_e": -0.43}, "host_atoms_well_off_their_sites": 2, "over_the_lowest_form_eV": {"r²SCAN": 0.42}}, {"form": "J", "C": {"height_A": 0.83, "neighbours_A": {"Au": [2.13, 2.18, 2.2, 2.21, 2.22]}, "next_atom_beyond_those_A": 2.89, "Voronoi_volume_A3": 12.2, "Bader_charge_e": -0.43}, "host_atoms_well_off_their_sites": 3, "over_the_lowest_form_eV": {"r²SCAN": 0.43}}, {"form": "K", "C": {"height_A": 1.3, "neighbours_A": {"Au": [2.14, 2.16, 2.16, 2.17, 2.18, 2.36]}, "next_atom_beyond_those_A": 3.47, "Voronoi_volume_A3": 10.8, "Bader_charge_e": -0.49}, "over_the_lowest_form_eV": {"r²SCAN": 0.47}}, {"form": "L", "C": {"height_A": 1.06, "neighbours_A": {"Au": [2.12, 2.15, 2.15, 2.17, 2.17]}, "next_atom_beyond_those_A": 2.8, "Voronoi_volume_A3": 11.3, "Bader_charge_e": -0.44}, "over_the_lowest_form_eV": {"r²SCAN": 0.49}}, {"form": "M", "C": {"height_A": 1.48, "neighbours_A": {"Au": [2.05, 2.09, 2.1, 2.17, 2.17]}, "next_atom_beyond_those_A": 3.14, "Voronoi_volume_A3": 11.6, "Bader_charge_e": -0.42}, "host_atoms_well_off_their_sites": 3, "over_the_lowest_form_eV": {"r²SCAN": 0.52}}, {"form": "N", "C": {"height_A": 1.48, "neighbours_A": {"Au": [2.05, 2.1, 2.1, 2.16, 2.18]}, "next_atom_beyond_those_A": 3.15, "Voronoi_volume_A3": 11.5, "Bader_charge_e": -0.42}, "host_atoms_well_off_their_sites": 3, "over_the_lowest_form_eV": {"r²SCAN": 0.55}}, {"form": "O", "C": {"height_A": 1.45, "neighbours_A": {"Au": [2.05, 2.1, 2.12, 2.15, 2.17]}, "next_atom_beyond_those_A": 3.15, "Voronoi_volume_A3": 11.4, "Bader_charge_e": -0.41}, "host_atoms_well_off_their_sites": 2, "over_the_lowest_form_eV": {"r²SCAN": 0.56}}], "lowest_form_over_the_lowest_state_of_C_here_eV": {"r²SCAN": 0.0, "PBEsol": 0.0, "RPBE": 0.0}, "main_hops": [{"hop": 1, "between_forms": ["I", "H"], "atoms_that_move_A": [["C", 1.22]], "C_at_the_top": {"height_A": 0.67, "neighbours_A": {"Au": [2.07, 2.13, 2.15, 2.23, 2.41]}, "next_atom_beyond_those_A": 2.94, "Voronoi_volume_A3": 12.7, "Bader_charge_e": -0.41}, "top_over_its_two_ends_eV": {"r²SCAN": [0.12, 0.18]}, "top_over_the_lowest_form_eV": {"r²SCAN": 0.54}}, {"hop": 2, "between_forms": ["J", "D"], "atoms_that_move_A": [["C", 1.21], ["Au", 1.02], ["Au", 1.02], ["Au", 0.91]], "C_at_the_top": {"height_A": 0.84, "neighbours_A": {"Au": [2.07, 2.14, 2.15, 2.2]}, "next_atom_beyond_those_A": 2.57, "Voronoi_volume_A3": 12.8, "Bader_charge_e": -0.4}, "top_over_its_two_ends_eV": {"r²SCAN": [0.12, 0.31]}, "top_over_the_lowest_form_eV": {"r²SCAN": 0.55}}, {"hop": 3, "between_forms": ["B", "H"], "atoms_that_move_A": [["C", 1.88], ["Au", 1.53], ["Au", 0.95], ["Au", 0.9]], "C_at_the_top": {"height_A": 0.98, "neighbours_A": {"Au": [2.15, 2.15, 2.17, 2.26, 2.3, 2.53]}, "next_atom_beyond_those_A": 3.06, "Voronoi_volume_A3": 11.9, "Bader_charge_e": -0.45}, "top_over_its_two_ends_eV": {"r²SCAN": [0.56, 0.21]}, "top_over_the_lowest_form_eV": {"r²SCAN": 0.56}}, {"hop": 4, "between_forms": ["E", "A"], "atoms_that_move_A": [["C", 1.79], ["Au", 0.97]], "C_at_the_top": {"height_A": 0.83, "neighbours_A": {"Au": [2.06, 2.12, 2.13, 2.19]}, "next_atom_beyond_those_A": 2.63, "Voronoi_volume_A3": 12.8, "Bader_charge_e": -0.39}, "top_over_its_two_ends_eV": {"r²SCAN": [0.31, 0.56]}, "top_over_the_lowest_form_eV": {"r²SCAN": 0.56}}, {"hop": 5, "between_forms": ["M", "F"], "atoms_that_move_A": [["C", 1.36]], "C_at_the_top": {"height_A": 2.08, "neighbours_A": {"Au": [2.05, 2.05, 2.07, 2.19]}, "next_atom_beyond_those_A": 2.64, "Voronoi_volume_A3": 12.2, "Bader_charge_e": -0.4}, "top_over_its_two_ends_eV": {"r²SCAN": [0.1, 0.32]}, "top_over_the_lowest_form_eV": {"r²SCAN": 0.62}}, {"hop": 6, "between_forms": ["O", "K"], "atoms_that_move_A": [["Au", 1.28], ["Au", 1.03], ["Au", 0.9]], "Au_at_the_top": {"height_A": 0.41, "neighbours_A": {"Au": [2.67, 2.71, 2.74, 2.8, 2.81, 2.86, 2.92, 3.05, 3.12, 3.3]}, "next_atom_beyond_those_A": 3.6, "Voronoi_volume_A3": 18.3, "Bader_charge_e": -0.04}, "top_over_its_two_ends_eV": {"r²SCAN": [0.06, 0.15]}, "top_over_the_lowest_form_eV": {"r²SCAN": 0.62}}, {"hop": 7, "between_forms": ["L", "K"], "atoms_that_move_A": [["C", 1.36]], "C_at_the_top": {"height_A": 1.06, "neighbours_A": {"Au": [2.12, 2.13, 2.15, 2.23, 2.4, 2.47]}, "next_atom_beyond_those_A": 3.04, "Voronoi_volume_A3": 11.4, "Bader_charge_e": -0.46}, "top_over_its_two_ends_eV": {"r²SCAN": [0.14, 0.16]}, "top_over_the_lowest_form_eV": {"r²SCAN": 0.63}}, {"hop": 8, "between_forms": ["G", "N"], "atoms_that_move_A": [["C", 1.33]], "C_at_the_top": {"height_A": 2.06, "neighbours_A": {"Au": [2.05, 2.05, 2.06, 2.18]}, "next_atom_beyond_those_A": 2.66, "Voronoi_volume_A3": 12.2, "Bader_charge_e": -0.4}, "top_over_its_two_ends_eV": {"r²SCAN": [0.33, 0.09]}, "top_over_the_lowest_form_eV": {"r²SCAN": 0.64}}], "lowest_route_along_[001]": {"hops_in_a_repeat": 12, "repeat_A": {"[001]": 8.25, "[1-30]": 0.0}, "highest_hop": 4, "migration_barrier_eV": {"r²SCAN": 0.56, "PBEsol": 0.47, "RPBE": 0.56}}, "lowest_route_along_[1-30]": {"highest_hop": 8, "migration_barrier_eV": {"r²SCAN": 0.64, "PBEsol": 0.62, "RPBE": 0.63}}}], "result": {"in the perfect crystal": {"carried_in_r²SCAN_by": "C as an interstitial", "activation_energy_eV": {"r²SCAN": 0.52, "PBEsol": 0.52, "RPBE": 0.49}}, "along [001]": {"carried_in_r²SCAN_by": "C as an interstitial", "activation_energy_eV": {"r²SCAN": 0.56, "PBEsol": 0.47, "RPBE": 0.56}}, "along [1-30]": {"carried_in_r²SCAN_by": "C as an interstitial", "activation_energy_eV": {"r²SCAN": 0.64, "PBEsol": 0.62, "RPBE": 0.63}}, "segregation_energy_eV_negative_if_bound": {"r²SCAN": -0.88, "PBEsol": -1.01, "RPBE": -0.77}, "easiest_top_over_the_lowest_state_in_the_perfect_crystal_eV": {"r²SCAN": -0.32, "PBEsol": -0.55, "RPBE": -0.2}, "easiest_direction_less_the_perfect_crystal_eV": {"r²SCAN": 0.04, "PBEsol": -0.05, "RPBE": 0.07}, "agreement": "In RPBE the activation energy is higher along the boundary. In r²SCAN and PBEsol the difference is within 0.05 eV of zero. They span 0.12 eV, or 171% of the largest.", "with_the_segregation_energy_counted": {"about": "That difference plus the segregation energy is the change in the activation energy of the flux of C, while it's dilute and in equilibrium with the perfect crystal. A strongly bound one soon fills its sites, and then gains less.", "easiest_direction_less_the_perfect_crystal_eV": {"r²SCAN": -0.84, "PBEsol": -1.07, "RPBE": -0.7}, "agreement": "The methods agree on the sign. In r²SCAN, PBEsol and RPBE that flux has a lower activation energy along the boundary. They span 0.37 eV, or 35% of the largest."}, "log10_rates": {"about": "The common logarithm of (kT/h) exp(−E/kT), per second, with that activation energy as E. The prefactor is assumed, and entropies and correlation are left out, so it may be off by a few powers of ten.", "at_100_C": {"easiest direction": {"r²SCAN": 5.3, "PBEsol": 6.5, "RPBE": 5.3, "spread": 1.2}, "perfect crystal": {"r²SCAN": 5.9, "PBEsol": 5.9, "RPBE": 6.3, "spread": 0.4}}, "at_400_C": {"easiest direction": {"r²SCAN": 9.0, "PBEsol": 9.6, "RPBE": 9.0, "spread": 0.6}, "perfect crystal": {"r²SCAN": 9.3, "PBEsol": 9.3, "RPBE": 9.5, "spread": 0.2}}}}, "structures": {"of": "C as an interstitial, at the boundary, relaxed in r²SCAN", "cell_A": [[4.1245, 6.5214, 0.0], [-4.1245, 6.5214, 0.0], [0.0, 0.0, 24.7819]], "boundary_at_z_A": 12.39, "symbols": "Au Au Au Au Au Au Au Au Au Au Au Au Au Au Au Au Au Au Au Au Au Au Au Au Au Au Au Au Au Au Au Au Au Au Au Au Au Au Au Au Au Au Au Au Au Au Au Au Au Au Au Au Au Au Au Au Au Au Au Au Au Au Au Au Au Au Au Au Au Au Au Au Au Au C", "lowest_form_A": [[1.03, 4.71, 0.21], [-3.1, 6.75, 0.44], [-1.19, 8.83, 0.66], [-0.87, 2.31, 0.67], [1.03, 7.2, 1.32], [3.19, 5.26, 1.93], [-1.13, 5.27, 1.93], [3.11, 7.11, 22.86], [-1.05, 7.11, 22.86], [1.03, 2.49, 23.34], [1.03, 8.75, 23.65], [-0.49, 11.14, 24.03], [-1.59, 4.63, 24.04], [1.02, 9.79, 2.4], [1.02, 3.2, 2.58], [-1.06, 7.8, 3.24], [3.1, 7.8, 3.25], [-3.1, 5.87, 3.82], [1.02, 5.85, 3.85], [-1.07, 3.9, 4.46], [-1.03, 10.43, 4.47], [1.01, 8.49, 5.14], [1.01, 1.95, 5.15], [-1.04, 6.52, 5.78], [3.06, 6.52, 5.8], [1.01, 4.57, 6.42], [1.0, 11.09, 6.43], [-1.07, 2.63, 7.06], [-1.06, 9.14, 7.07], [-3.11, 7.16, 7.7], [0.99, 7.17, 7.79], [3.02, 5.24, 8.36], [-1.03, 5.24, 8.34], [1.01, 3.27, 9.01], [0.95, 9.76, 9.06], [3.06, 7.84, 9.62], [-1.06, 7.81, 9.66], [-3.16, 5.84, 10.27], [1.08, 6.28, 10.74], [-1.14, 10.62, 10.92], [-1.11, 3.96, 10.84], [1.01, 1.74, 11.51], [2.49, 8.23, 12.38], [-0.45, 8.37, 12.38], [3.18, 5.92, 13.75], [1.24, 3.97, 13.14], [1.0, 10.74, 12.8], [-1.11, 5.96, 13.62], [-3.09, 7.84, 14.31], [1.05, 7.66, 14.6], [-1.05, 3.19, 14.85], [-0.93, 9.7, 14.94], [1.02, 5.08, 15.71], [-3.05, 5.13, 15.61], [3.16, 7.13, 16.37], [-1.09, 7.11, 16.32], [1.05, 9.11, 16.99], [1.04, 2.55, 16.96], [-1.03, 4.5, 17.58], [-1.02, 11.03, 17.58], [1.03, 6.5, 18.23], [-3.09, 6.46, 18.28], [-1.01, 8.46, 18.92], [-1.03, 1.94, 18.93], [1.04, 10.37, 19.53], [1.03, 3.9, 19.56], [3.02, 5.85, 20.17], [-0.96, 5.85, 20.17], [-3.08, 7.87, 20.78], [1.03, 7.82, 20.92], [-0.99, 9.77, 21.57], [-1.07, 3.25, 21.58], [-3.09, 5.32, 21.88], [1.03, 5.22, 22.24], [-0.02, 5.2, 12.06]], "top_of_the_easiest_route_A": [[1.03, 4.71, 0.21], [-3.1, 6.75, 0.44], [-1.19, 8.83, 0.66], [-0.87, 2.31, 0.67], [1.03, 7.2, 1.32], [3.19, 5.26, 1.93], [-1.13, 5.27, 1.93], [3.11, 7.11, 22.86], [-1.05, 7.11, 22.86], [1.03, 2.49, 23.34], [1.03, 8.75, 23.65], [-0.49, 11.14, 24.03], [-1.59, 4.63, 24.04], [1.02, 9.78, 2.4], [1.03, 3.18, 2.58], [-1.06, 7.78, 3.25], [3.1, 7.78, 3.26], [-3.11, 5.83, 3.84], [1.02, 5.81, 3.85], [-1.08, 3.85, 4.45], [-1.04, 10.37, 4.49], [0.98, 8.42, 5.16], [1.02, 1.9, 5.16], [-1.05, 6.43, 5.79], [3.05, 6.45, 5.81], [1.0, 4.47, 6.44], [0.96, 10.97, 6.45], [-1.08, 2.55, 7.03], [-1.06, 9.02, 7.2], [-3.09, 7.06, 7.7], [0.92, 7.05, 7.8], [3.02, 5.11, 8.34], [-1.09, 5.09, 8.37], [0.95, 3.2, 9.09], [1.06, 9.62, 9.16], [3.1, 7.69, 9.48], [-1.18, 7.63, 9.8], [-3.22, 5.77, 10.39], [1.25, 5.9, 10.7], [-1.05, 10.39, 10.82], [-0.97, 4.19, 11.08], [0.56, 1.76, 11.64], [1.88, 8.39, 11.84], [-0.88, 8.45, 12.69], [3.14, 6.26, 13.36], [1.27, 4.09, 13.05], [0.9, 10.8, 12.9], [-0.95, 5.82, 13.5], [-3.11, 7.99, 14.38], [1.19, 7.98, 14.49], [-0.97, 3.44, 14.92], [-0.93, 10.01, 15.01], [1.1, 5.37, 15.6], [-3.0, 5.39, 15.55], [3.19, 7.28, 16.29], [-0.98, 7.3, 16.25], [1.09, 9.3, 16.95], [1.1, 2.75, 16.95], [-0.96, 4.69, 17.57], [-0.98, 11.22, 17.58], [1.07, 6.65, 18.21], [-3.03, 6.62, 18.21], [-0.98, 8.59, 18.9], [-1.0, 2.07, 18.89], [1.07, 10.49, 19.5], [1.07, 4.01, 19.57], [3.06, 5.97, 20.16], [-0.94, 5.96, 20.16], [-3.07, 7.94, 20.75], [1.05, 7.9, 20.91], [-0.98, 9.82, 21.57], [-1.05, 3.3, 21.57], [-3.09, 5.36, 21.88], [1.04, 5.24, 22.23], [-0.43, 6.71, 11.56]]}, "run_times": ["search for forms and paths on the learned potential PET-MAD, 20 runs (74 to 109 atoms): 2 to 1,251 s each on 8 vCPUs (AMD EPYC, AMD EPYC 9755, Intel Xeon).", "search for forms and paths on the learned potential PET-MAD, 2 runs (75 to 108 atoms): 22 to 3,664 s each on 16 vCPUs (AMD EPYC, AMD EPYC 9755).", "force constants on the learned potential PET-MAD, from which DFT's optimiser starts, 24 runs (74 to 108 atoms): 31 to 92 s each on 8 vCPUs (AMD EPYC, AMD EPYC 9755, Intel Xeon).", "r²SCAN relaxations of forms, paths and saddles in the DFT code, 33 runs (74 to 108 atoms): 11 to 255 s each on one H100.", "r²SCAN single point, with a search for lower electronic states, in the DFT code, 25 runs (74 to 75 atoms): 444 to 1,108 s each on 8 vCPUs (AMD EPYC, AMD EPYC 9755, Intel Xeon).", "PBEsol stresses of the perfect crystal, for its lattice, in the DFT code (1 atoms): 5 s on 16 vCPUs (AMD EPYC).", "PBEsol single point, with a search for lower electronic states, in the DFT code, 8 runs (74 to 75 atoms): 248 to 485 s each on 8 vCPUs (AMD EPYC, AMD EPYC 9755).", "RPBE stresses of the perfect crystal, for its lattice, in the DFT code (1 atoms): 8 s on 16 vCPUs (AMD EPYC).", "RPBE single point, with a search for lower electronic states, in the DFT code, 8 runs (74 to 75 atoms): 261 to 524 s each on 8 vCPUs (AMD EPYC, AMD EPYC 9755, Intel Xeon).", "r²SCAN relaxations of forms, paths and saddles in the DFT code, 4 runs (108 to 109 atoms): 306 to 1,621 s each on 8 vCPUs (AMD EPYC 9755).", "r²SCAN single point, with a search for lower electronic states, in the DFT code, 4 runs (108 to 109 atoms): 35 to 44 s each on one H100.", "PBEsol single point, with a search for lower electronic states, in the DFT code, 3 runs (108 to 109 atoms): 20 to 22 s each on one H100.", "RPBE single point, with a search for lower electronic states, in the DFT code, 3 runs (108 to 109 atoms): 13 to 18 s each on one H100.", "r²SCAN single point, with a search for lower electronic states, in the DFT code (108 atoms): 30 s on one H200.", "PBEsol single point, with a search for lower electronic states, in the DFT code (108 atoms): 136 s on 16 vCPUs (AMD EPYC).", "RPBE single point, with a search for lower electronic states, in the DFT code (108 atoms): 125 s on 16 vCPUs (AMD EPYC)."]}